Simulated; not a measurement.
{"series": "The ideal strength of WC-type crystals in shear on (1 1 -2 2) along [1 1 -2 -3]", "what_changes": "the crystal", "about": "These values are gathered from the members' own records, and the series may have further members that aren't given here. A pair of members is compared in the methods that have both. The methods disagree on it if two put it in opposite orders, each by more than any stated margin, and it's otherwise too close to tell if one is within that margin. Signs are counted likewise. A percentage is null where the mean size is within the margin. Agreement between methods doesn't show that they're right.", "quantities": [{"quantity": "the peak stress, in GPa", "methods_and_checks": ["The ideal strength is the first peak of the true stress against the engineering strain, along a path that keeps the cell's periodicity and the symmetry that the load leaves. It is an upper bound for a crystal with no defects, and real ones usually fail far below it. Each functional followed its own path in VASP 6.6.1 (a patched build). On the cases calculated so far, the main method missed its check against published measurements, most of them taken from abstracts or at second hand: a crystal's lowest limit in shear differed from the stress at an indenter's first pop-in by 38% (1.9 GPa) at the median of 22 crystals, and was the higher in 12, and the order was right in 83% of the pairs whose measurements differ by over 30%."], "members": [{"member": "WC-type TaN", "r2SCAN": 52.4, "PBEsol": 50.6, "RPBE": 45.7}, {"member": "WC-type WC", "r2SCAN": 58.8, "PBEsol": 58.0, "RPBE": 53.5}], "agreement": {"margin": 0.2, "all methods": {"on_each_member's_sign": {"agree": 2, "disagree": 0}, "on_each_pair's_order": {"agree": 1, "disagree": 0}}, "PBEsol against r2SCAN": {"on_each_member's_sign": {"agree": 2, "disagree": 0}, "on_each_pair's_order": {"agree": 1, "disagree": 0}, "mean_difference": -1.3, "mean_absolute_difference_as_percent_of_the_mean_size": 2.3, "mean_absolute_difference_in_changes_between_members_as_percent_of_their_mean_size": 15.6}, "RPBE against r2SCAN": {"on_each_member's_sign": {"agree": 2, "disagree": 0}, "on_each_pair's_order": {"agree": 1, "disagree": 0}, "mean_difference": -6.0, "mean_absolute_difference_as_percent_of_the_mean_size": 10.8, "mean_absolute_difference_in_changes_between_members_as_percent_of_their_mean_size": 21.9}}}, {"quantity": "the strain at the peak, in per cent", "methods_and_checks": ["The ideal strength is the first peak of the true stress against the engineering strain, along a path that keeps the cell's periodicity and the symmetry that the load leaves. It is an upper bound for a crystal with no defects, and real ones usually fail far below it. Each functional followed its own path in VASP 6.6.1 (a patched build). On the cases calculated so far, the main method missed its check against published measurements, most of them taken from abstracts or at second hand: a crystal's lowest limit in shear differed from the stress at an indenter's first pop-in by 38% (1.9 GPa) at the median of 22 crystals, and was the higher in 12, and the order was right in 83% of the pairs whose measurements differ by over 30%."], "members": [{"member": "WC-type TaN", "r2SCAN": 24.5, "PBEsol": 24.5, "RPBE": 24.5}, {"member": "WC-type WC", "r2SCAN": 28.0, "PBEsol": 28.0, "RPBE": 28.0}], "agreement": {"margin": 2.0, "all methods": {"on_each_member's_sign": {"agree": 2, "disagree": 0}, "on_each_pair's_order": {"agree": 1, "disagree": 0}}, "PBEsol against r2SCAN": {"on_each_member's_sign": {"agree": 2, "disagree": 0}, "on_each_pair's_order": {"agree": 1, "disagree": 0}, "mean_difference": 0.0, "mean_absolute_difference_as_percent_of_the_mean_size": 0.0, "mean_absolute_difference_in_changes_between_members_as_percent_of_their_mean_size": 0.0}, "RPBE against r2SCAN": {"on_each_member's_sign": {"agree": 2, "disagree": 0}, "on_each_pair's_order": {"agree": 1, "disagree": 0}, "mean_difference": 0.0, "mean_absolute_difference_as_percent_of_the_mean_size": 0.0, "mean_absolute_difference_in_changes_between_members_as_percent_of_their_mean_size": 0.0}}}]}